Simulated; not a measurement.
{"property": "local vibrational modes of a defect", "host": "bixbyite In₂O₃", "formula": "In2O3", "defect": "W on a site of In paired with an interstitial O", "symbol": "W_In–O_i", "charge": "+1", "space_group_of_the_host": "Ia-3", "series": ["Local modes of an interstitial O paired with another defect, in bixbyite In₂O₃", "Local modes of W_In–O_i in bixbyite In₂O₃, by charge", "Local modes of W_In–O_i(+1) across hosts"], "method": "Every value is calculated by DFT, and not measured, in the plane-wave PAW program VASP 6.6.1, and is in the meta-GGA r²SCAN unless it's under another method's name. The cell has 80 sites, on the lattice of r²SCAN in our DFT code, with one mean-value k-point, a cutoff of 500 eV and the PAW files In_d, O_GW_new and W_sv_GW. Its charge has a uniform background, and its forces no correction for that. Each run began with a rough one in PBEsol, from neutral atoms, whose mismatch in charge can set off a BRMIX warning there. The form and spin that it starts from were the lowest at this charge in HSE06, in a search of many sites, shapes and spins in our DFT code, on an earlier build, in which this charge is stable for some Fermi levels. That leaves out states whose carrier spreads into the host's bands. Such a search misses a lower form in about 4% of cases. r²SCAN relaxed that start, and moved the light atom (O#1) by ±0.02 Å along three axes. The other force constants began as the perfect supercell's in r²SCAN, with guessed springs for new bonds. Those that a local mode needs were then calculated, by further moves along it, until at least 95% of it lay along calculated moves. That analysis is by our own code. To compare methods, the screened hybrid HSE06 and the GGAs PBEsol and RPBE were each set to relax the defect in that cell, and to move it there along the highest of those modes, up to three (only the highest of a degenerate set), allowing for a small change in their shape. All keep that one lattice. Each method's own would change its values. There is no dispersion term, spin–orbit coupling, temperature or zero-point expansion of the lattice.", "lab_check": "For modes of heavier atoms, r²SCAN passed a check against 45 measured lines in semiconductors, with none in an oxide. It found no mode for one. Its harmonic values of the rest were 2.0% off on average and 9% at worst, and its changes between defects in one host were 8% off, with the right sign in 269 of the 270 that were over 3%. HSE06 was about 2% off, and PBEsol and RPBE 3 to 4% too low. Over both H and heavier atoms, 45 isotope shifts were 4.6% off. Most of the measured lines were read in abstracts, reviews and tables, and no mode in a gap of the host's bands was among them.", "known_error": "In 95 defects in oxides, nitrides and other crystals with wide gaps, a cell of about twice this size changed local modes by 0.5% on average and 2.6% at most, but for one that relaxed otherwise. A 2×2×2 k-mesh changed those of about 120 defects by 0.2% on average and 3% at most. Harder PAW files at 950 eV changed 115 defects' modes by 0.5% on average and 7% at most. Moving every atom changed three defects' by at most 0.2%. A mode near a band's edge can count as local in one cell and not in another, and one can be missed if it's weakly localised, above all in a gap, or if it lies mostly on a displaced neighbour. Under 1,000 cm⁻¹ HSE06's values, which come from its forces, are now and then rough. ", "definitions": "A local mode here lies outside the perfect crystal's phonon bands (over 1% above their top, or in a gap and 2.5% clear of them), and has at least 30% of its kinetic energy on the light atoms and their neighbours. The defect's other atoms may have modes of their own, which are given apart, and only where they were calculated and lie over 2% above the bands. The point group is that of the atoms within about 3 Å of the defect, to 0.05 Å. Modes that it makes degenerate are given as one, at their mean, since the cell's shape and its k-points can split them, and can lower the point group too. Wavenumbers are harmonic unless they're called anharmonic, and are for each element's commonest isotope. Whether a mode shows in infrared absorption or Raman scattering isn't calculated. A light atom's force constants and own wavenumbers are with every other atom held, along its three principal axes, and aren't lines of a spectrum. Its quartiles are those of the wavenumbers among which its kinetic energy along that axis is shared once all atoms move. Inside the host's bands these are rough, since they rest mostly on the perfect crystal's force constants, and are no sharp lines. A small v is a vacancy.", "notes": ["The perfect host's force constants were calculated with the PAW file In_d_GW in place of In_d."], "structure_in_r²SCAN": {"shape": "One O lies between the sites, with 1 W at 1.83 Å, 2 In at 2.19 to 2.31 Å and 5 O at 2.31 to 2.79 Å. One W lies on a 6-fold site of In, with 7 O at 1.83 to 2.32 Å. Those two atoms are 1.83 Å apart. Of the host's other atoms, these have drawn apart: In–O from 2.21 to 3.07 Å.", "point_group": "C1", "atoms_Å": {"O#1": "0.000 0.000 0.000", "W#2": "-1.431 -0.503 1.018", "In#3": "1.008 -0.845 -1.754", "O#4": "-0.420 0.963 2.056", "In#5": "1.226 1.817 0.733", "O#6": "-1.210 -2.065 -0.010", "O#7": "2.284 0.595 -0.858", "O#8": "-2.552 0.310 -0.280", "O#9": "4.913 0.939 -0.301"}, "largest_force_left_eV/Å": 0.007}, "electrons_in_r²SCAN": {"net_spin_μB": 0, "least_gap_within_one_spin_at_the_k_point_eV": 2.41, "energies_of_other_net_spins_above_it_unrelaxed_eV": {"2 μB": 2.48}}, "top_of_the_host's_phonon_bands_in_r²SCAN": "628 cm⁻¹, from the force constants of a perfect cell of 160 sites. Those lack the long-range field of the longest longitudinal optical waves, which may lie higher, or in a gap. Without that field a gap among the optical bands can also close, and a mode in it then isn't listed.", "local_modes": [{"r²SCAN_wavenumber_cm⁻¹": 854, "degeneracy": 1, "lies": "36% above the host's phonon bands", "motion": "It mainly stretches W#2–O#1.", "shares_of_its_kinetic_energy": {"O#1": 0.56, "O#6": 0.22, "O#8": 0.08, "O#4": 0.04, "O#7": 0.03, "W#2": 0.02}, "moves_for_a_longest_of_1": {"O#1": "-0.77 -0.23 0.59", "W#2": "0.04 0.00 -0.04", "O#4": "-0.05 -0.18 -0.21", "O#6": "0.02 0.53 0.33", "O#7": "0.18 0.10 -0.04", "O#8": "0.25 -0.16 0.24"}, "changes_of_bonds_with_those_moves": {"O#1–W#2": -1.05, "O#1–In#3": 0.75, "O#1–O#4": -0.83, "O#1–In#5": 0.4, "O#1–O#6": -1.05, "O#1–O#7": 1.16, "O#1–O#8": -0.97}, "direction_of_O#1's_move": "15° from a ⟨110⟩ direction", "isotopes_in_r²SCAN": [{"change": "¹⁸O in place of ¹⁶O at O#1", "wavenumber_cm⁻¹": 829, "shift_cm⁻¹": -24.6}, {"change": "¹⁸O in place of ¹⁶O at O#6", "wavenumber_cm⁻¹": 845, "shift_cm⁻¹": -8.8}], "by_method_cm⁻¹": {"r²SCAN": 854, "HSE06": 870, "PBEsol": 828, "RPBE": 836}, "methods'_range_as_%_of_their_mean": 5.0}, {"r²SCAN_wavenumber_cm⁻¹": 735, "degeneracy": 1, "lies": "17% above the host's phonon bands", "shares_of_its_kinetic_energy": {"O#6": 0.44, "O#1": 0.22, "O#4": 0.08, "O#7": 0.08, "O#8": 0.04}, "moves_for_a_longest_of_1": {"O#1": "0.38 -0.15 -0.57", "W#2": "-0.03 -0.04 -0.01", "O#4": "-0.22 0.16 0.34", "O#6": "0.11 0.80 0.59", "O#7": "-0.34 -0.25 0.06", "O#8": "0.18 -0.12 0.18"}, "changes_of_bonds_with_those_moves": {"O#1–W#2": 0.61, "O#1–In#3": -0.7, "O#1–O#4": 1.05, "O#1–In#5": 0.11, "O#1–O#6": -0.68, "O#1–O#7": -0.9, "O#1–O#8": 0.12}, "direction_of_O#1's_move": "16° from a ⟨110⟩ direction", "isotopes_in_r²SCAN": [{"change": "¹⁸O in place of ¹⁶O at O#1", "wavenumber_cm⁻¹": 725, "shift_cm⁻¹": -10.3}, {"change": "¹⁸O in place of ¹⁶O at O#6", "wavenumber_cm⁻¹": 718, "shift_cm⁻¹": -17.3}], "by_method_cm⁻¹": {"r²SCAN": 735, "HSE06": 735, "PBEsol": 715, "RPBE": 726}, "methods'_range_as_%_of_their_mean": 2.8}, {"r²SCAN_wavenumber_cm⁻¹": 687, "degeneracy": 1, "lies": "9% above the host's phonon bands", "motion": "It's mostly a motion of other atoms, with under a tenth of its kinetic energy on O#1.", "shares_of_its_kinetic_energy": {"O#8": 0.3, "O#7": 0.2, "O#4": 0.18, "O#1": 0.06, "O#6": 0.03}, "moves_for_a_longest_of_1": {"O#1": "-0.24 -0.37 -0.12", "W#2": "0.06 -0.03 0.01", "O#4": "-0.36 0.35 0.60", "O#6": "0.11 0.26 0.11", "O#7": "0.59 0.53 -0.15", "O#8": "-0.63 0.34 -0.70", "O#9": "0.08 -0.02 -0.09"}, "changes_of_bonds_with_those_moves": {"O#1–W#2": -0.26, "O#1–In#3": -0.13, "O#1–O#4": 0.96, "O#1–In#5": 0.45, "O#1–O#6": -0.73, "O#1–O#7": 0.98, "O#1–O#8": 0.54}, "isotopes_in_r²SCAN": [{"change": "¹⁸O in place of ¹⁶O at O#1", "wavenumber_cm⁻¹": 685, "shift_cm⁻¹": -1.8}], "by_method_cm⁻¹": {"r²SCAN": 687, "HSE06": 690, "PBEsol": 666, "RPBE": 679}, "methods'_range_as_%_of_their_mean": 3.5}, {"r²SCAN_wavenumber_cm⁻¹": 676, "degeneracy": 1, "lies": "8% above the host's phonon bands", "motion": "It's mostly a motion of other atoms, with under a tenth of its kinetic energy on O#1.", "shares_of_its_kinetic_energy": {"O#4": 0.27, "O#8": 0.24, "O#6": 0.08, "O#1": 0.08, "O#7": 0.06, "O#9": 0.04}, "moves_for_a_longest_of_1": {"O#1": "-0.26 -0.34 -0.33", "W#2": "-0.03 0.05 -0.03", "O#4": "-0.52 0.32 0.79", "O#6": "0.01 -0.38 -0.41", "O#7": "0.34 0.29 -0.09", "O#8": "0.65 -0.32 0.61", "O#9": "-0.39 -0.04 -0.11"}, "changes_of_bonds_with_those_moves": {"O#1–W#2": -0.12, "O#1–In#3": -0.29, "O#1–O#4": 1.33, "O#1–In#5": 0.52, "O#1–O#6": -0.11, "O#1–O#7": 0.61, "O#1–O#8": -1.0}, "isotopes_in_r²SCAN": [{"change": "¹⁸O in place of ¹⁶O at O#1", "wavenumber_cm⁻¹": 673, "shift_cm⁻¹": -3.0}]}, {"r²SCAN_wavenumber_cm⁻¹": 655, "degeneracy": 1, "lies": "4% above the host's phonon bands, but so near them that the longest longitudinal optical waves, which the cell lacks, may reach it", "motion": "It's mostly a motion of other atoms, with under a tenth of its kinetic energy on O#1.", "shares_of_its_kinetic_energy": {"O#7": 0.23, "O#9": 0.19, "O#1": 0.08, "O#4": 0.07, "O#8": 0.02}, "moves_for_a_longest_of_1": {"O#1": "0.44 0.36 -0.17", "W#2": "-0.05 -0.02 0.01", "In#3": "-0.04 -0.04 -0.03", "O#4": "0.41 -0.11 -0.37", "O#6": "-0.04 0.14 0.21", "O#7": "0.64 0.77 -0.06", "O#8": "0.21 -0.14 0.17", "O#9": "-0.73 -0.26 -0.47"}, "changes_of_bonds_with_those_moves": {"O#1–W#2": 0.59, "O#1–In#3": -0.17, "O#1–O#4": -0.37, "O#1–In#5": -0.47, "O#1–O#6": 0.43, "O#1–O#7": 0.24, "O#1–O#8": 0.13}, "isotopes_in_r²SCAN": [{"change": "¹⁸O in place of ¹⁶O at O#1", "wavenumber_cm⁻¹": 651, "shift_cm⁻¹": -3.5}]}], "light_atoms_in_r²SCAN": [{"atom": "O#1", "neighbours_Å": {"W#2": 1.827, "In#3": 2.192, "O#4": 2.309, "In#5": 2.311, "O#6": 2.393, "O#7": 2.512, "O#8": 2.586}, "principal_axes": [{"axis": "-0.76 -0.20 0.62", "force_constant_eV/Å²": 33.5, "own_wavenumber_cm⁻¹": 755, "quartiles_cm⁻¹": [650, 850, 850]}, {"axis": "0.23 0.80 0.55", "force_constant_eV/Å²": 15.0, "own_wavenumber_cm⁻¹": 505, "quartiles_cm⁻¹": [350, 510, 600]}, {"axis": "-0.61 0.56 -0.57", "force_constant_eV/Å²": 4.8, "own_wavenumber_cm⁻¹": 286, "quartiles_cm⁻¹": [190, 230, 260]}]}], "bonds_by_method_Å": {"O#1–W#2": {"r²SCAN": 1.827, "HSE06": 1.81, "PBEsol": 1.838, "RPBE": 1.841}}, "host_crystal": {"primitive_cell_Å": ["5.0785 5.0785 5.0785", "5.0785 -5.0785 -5.0785", "-5.0785 5.0785 -5.0785"], "supercell_matrices": {"80 sites": [[1, 0, 1], [0, 1, 1], [-1, -1, 0]]}}, "run_times": ["r²SCAN relaxation, force constants and local modes, in VASP, in the small cell (81 atoms): 4,230 s on 16 vCPUs (AMD EPYC).", "HSE06 relaxation and displacements, in VASP, in the small cell (81 atoms): 4,909 s on 32 vCPUs (AMD EPYC).", "PBEsol relaxation and displacements, in VASP, in the small cell (81 atoms): 805 s on 16 vCPUs (AMD EPYC).", "RPBE relaxation and displacements, in VASP, in the small cell (81 atoms): 900 s on 16 vCPUs (AMD EPYC).", "r²SCAN single point at another spin, in VASP, in the small cell (81 atoms): 425 s on 16 vCPUs (AMD EPYC)."]}